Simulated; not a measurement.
{"reaction": "GaF3 + CH3CH2OH → Ga(CH3CH2O)F2 + HF", "what": "Protolysis in the gas: the CH3CH2O of CH3CH2OH takes the place of F on Ga, and that leaves with its H.", "about": "One reaction of two uncharged molecules in the gas. The first is a precursor for atomic layer or chemical vapour deposition, a fragment of one or the product of its earlier exchanges, and the other a co-reactant, etchant, by-product or radical that it may meet. Such reactions run where doses overlap, and are only analogues of those on a surface. The reaction was listed by rule, so the same pair may react faster in another way, and its molecules may never have been made. Each is taken as a monomer, though some, such as BH3 and many of Al's, dimerise. Formulas show which atoms are joined, and no multiple bonds.", "method": {"program": "PySCF 2.15.1, in Gaussian basis sets with density fitting. Elements beyond Kr have scalar-relativistic core potentials, and lighter ones no relativity.", "search": "The learned potential OrbMol-v2 searched each molecule's shapes, conformers and spins. It sought the path from random guesses with the bonds half made, and by drawing the free molecules together, and followed each saddle down on both sides. Isomers of one complex are taken to interconvert freely.", "structures": "The lowest few forms of each molecule and the lowest path's saddles were relaxed in ωB97X-D3(BJ), in def2-TZVP with def2-SVP on C and H. So were that path's intermediates, and the reactants' complex and the deepest one where the potential binds them by over 34 kJ/mol, in one whole spin. That functional also gave the harmonic vibrations (by finite differences), the dipoles, the Mayer bond orders and the Hirshfeld charges, whose free atoms are spherical, spin-restricted Hartree–Fock ones.", "energies": "Single points on those structures in def2-TZVPD, with no counterpoise correction. ωB97M-V is the main method, and each molecule has the spin that is lowest in it. Open shells are unrestricted, and so is a singlet saddle, pair's complex or molecule with a partly filled d shell, where ωB97X-D3(BJ) finds that lower. Those states were tested for stability only in that functional, from which the others start. The d⁰ molecules of Cr, Ru and Os were tested too, unless a doubt says otherwise, but are taken as open shells only where all four functionals prefer that by 8 kJ/mol or more, since exact exchange favours it. Other singlet molecules are restricted and untested. r²SCAN has no exact exchange, and usually puts barriers too low. Spin–orbit coupling is left out, but for the levels of free O, OH and halogen atoms, which are from separate first-order PBE0 runs in our DFT code.", "CCSD(T)": "On restricted Hartree–Fock orbitals with a frozen core, in def2-TZVPP, plus MP2's change on going to def2-QZVPP. It isn't extrapolated to a complete basis. Transition metals' outer s and p shells, and the d shells of Ga to Br and In to I, are correlated in these valence bases with no counterpoise correction, which overbinds their saddles and complexes (by up to 26 kJ/mol, or 39%, in a few tests in MP2).", "thermal_terms": "Ideal gases at 1 bar, of rigid rotors with unscaled harmonic vibrations, each in one conformer. The entropy of modes under about 100 cm⁻¹ is damped by Grimme's formula. All the methods share these terms.", "rates": "Transition-state theory from the free reactants over each saddle, with Eckart's tunnelling. That is in series with their meeting, as hard spheres 5 Å across, and with the products' parting, by detailed balance with such a meeting (or for a single product, with its falling apart at kT/h). They're forward rates, in the limit of high pressure, with any complex in a steady state. An error of 10 kJ/mol changes one eightfold at 300 °C. The shared entropies' error can be tenfold too, and isn't in the spread."}, "known_errors": ["Against measurements on small molecules, ωB97M-V missed three of our five marks. Its reaction enthalpies are off by 7 kJ/mol on average (8%) in 27 cases with no transition metal, which passed, and by 20 (24%) in 14 with one, which missed. Its 16 rates of abstraction are off threefold on average, which passed. Its 12 other rates are off twentyfold, and their changes between like cases by 106%, which missed. The worst are its only two of transition metals: Ti(NMe2)4 with NH3 is ten million times too slow, for no known reason, and Fe(CO)4 with H2, which changes spin, 20,000 times too fast. Its 20 activation energies are off by 7 kJ/mol (42%), which missed. In that order CCSD(T), which lacks that Ti case, is off by 6%, 16%, elevenfold, eightfold and 21%. Four more cases have no calculated rate. Nearly all the rates are of silanes and germanes, and none is of Mo, W, Ru, Rh or Ir, nor of an exchange between centres, a silylation, an addition to an oxo or a transfer of O.", "In 47 random cases with a rate, most of them small, a separate search from other random starts gave one over ten times higher in 1 (2%), by 300,000 times, and over ten times lower in 2.", "DFT refines only the potential's lowest saddle for a stage, unless that fails. "], "molecules": {"GaF3": {"spin": "singlet", "reacting_bonds": ["Ga–F 1.73 Å, order 1.06"], "charges_e": ["Ga +0.83"], "dipole_D": 0.02, "symmetry_number": 6}, "CH3CH2OH": {"spin": "singlet", "reacting_bonds": ["H–O 0.96 Å, order 0.98"], "dipole_D": 1.66, "symmetry_number": 1}, "Ga(CH3CH2O)F2": {"spin": "singlet", "reacting_bonds": ["Ga–O 1.75 Å, order 1.17"], "charges_e": ["Ga +0.76"], "dipole_D": 2.64, "symmetry_number": 1}, "HF": {"spin": "singlet", "reacting_bonds": ["H–F 0.93 Å, order 0.97"], "dipole_D": 1.9, "symmetry_number": 1}}, "reaction_enthalpy_at_298_K_kJ_mol": {"ωB97M-V": 15.1, "PW6B95-D3(BJ)": 14.9, "PBE0-D3(BJ)": 13.9, "r²SCAN-D4": 14.8, "CCSD(T)": 9.4, "range": "5.7 kJ/mol, 42% of their mean size", "signs": "agree"}, "of_which_zero_point_kJ_mol": -5.8, "reaction_entropy_at_298_K_J_mol_K": -10.3, "ωB97M-V_reaction_free_energy_at_1_bar_kJ_mol": {"100 °C": 19.5, "200 °C": 21.3, "300 °C": 23.0, "400 °C": 24.7}, "paths": [{"whole_spin": "singlet", "tries": 248, "path": "The lowest that one search found. A lower one may exist.", "another_search": "Those tries were in two searches, and the other's path is 0.3 powers of ten slower at 300 °C in ωB97M-V.", "stages": [{"no_barrier": "On the potential the free products can fall together into the reactants' complex with no barrier. ωB97X-D3(BJ) single points at 19 places on that approach, from +1 to -160 kJ/mol over those molecules in their lowest spins, show none over 4 kJ/mol, though one between two of them wouldn't show, and that functional and basis tend to bind more than ωB97M-V does."}], "lowest_complexes_found": [{"what": "the reactants' complex", "enthalpy_over_the_free_reactants_at_298_K_kJ_mol": {"ωB97M-V": -128.3, "PW6B95-D3(BJ)": -123.7, "PBE0-D3(BJ)": -123.5, "r²SCAN-D4": -132.0, "range": "8.5 kJ/mol, 7% of their mean size", "signs": "agree"}, "entropy_at_298_K_J_mol_K": -149.4, "parting": ["Ga–F 1.76 Å, order 0.97", "H–O 0.97 Å, order 0.94"], "forming": ["Ga–O 2.01 Å, order 0.47", "H–F 2.60 Å, order 0.00"], "charge_on_the_first_reactants_atoms_e": -0.33}]}], "rates": {"no_saddle": "The methods enter only by the reaction's free energy, so their agreement says nothing of the rate's error.", "°C": [100, 200, 300, 400], "log10_rate_constant_cm3_per_molecule_and_s": {"ωB97M-V": [-12.0, -11.6, -11.3, -11.1], "PW6B95-D3(BJ)": [-12.0, -11.6, -11.3, -11.1], "PBE0-D3(BJ)": [-11.8, -11.4, -11.2, -11.0], "r²SCAN-D4": [-12.0, -11.6, -11.3, -11.1], "CCSD(T)": [-11.2, -11.0, -10.8, -10.6], "range": [0.8, 0.6, 0.5, 0.5]}, "ωB97M-V_log10_chance_per_collision": [-2.6, -2.2, -2.0, -1.8], "ωB97M-V_limited_at_300_°C_by": "the products' parting, so this is only a ceiling, and the need to line up can make the real rate far lower"}, "doubts": ["Some of these results are doubtful; see the notes after them."], "notes_on_the_results": {"doubts": ["At 100 °C and 1 bar a complex's free energy in ωB97M-V is 72 kJ/mol under both the free reactants' and the products'. So once collisions have cooled it the pair can be held there, and the products may come far more slowly than this rate, which counts only free reactants."]}, "run_times": ["search over shapes, conformers and spins, with the learned potential OrbMol-v2, 4 runs (2 to 11 atoms): 12 to 35 s each on 4 vCPUs (AMD EPYC, Intel Xeon).", "ωB97X-D3(BJ) relaxations and vibrations, and single points in four functionals, in PySCF, 3 runs (2 to 9 atoms): 10 to 112 s each on 4 vCPUs (AMD EPYC, Intel Xeon).", "ωB97X-D3(BJ) relaxations and vibrations, and single points in four functionals, in PySCF (11 atoms): 1,742 s on 8 vCPUs (AMD EPYC).", "search for a reaction's path, with the learned potential OrbMol-v2, 2 runs (13 atoms): 445 to 523 s each on 16 vCPUs (AMD EPYC, Intel Xeon).", "ωB97X-D3(BJ) saddle search and vibrations, and single points in four functionals, in PySCF (13 atoms): 1,183 s on 8 vCPUs (Intel Xeon).", "ωB97X-D3(BJ) relaxation of a complex, its vibrations, and single points in four functionals, in PySCF, 2 runs (13 atoms): 485 to 692 s each on 8 vCPUs (AMD EPYC, Intel Xeon).", "CCSD(T) in a triple-zeta basis, and MP2 in that and a quadruple-zeta one, in PySCF, 2 runs (11 to 13 atoms): 1,311 to 2,848 s each on 16 vCPUs (AMD EPYC, Intel Xeon).", "ωB97X-D3(BJ) single points along a path, in PySCF (13 atoms): 290 s on 8 vCPUs (AMD EPYC).", "CCSD(T) in a triple-zeta basis, and MP2 in that and a quadruple-zeta one, in PySCF, 3 runs (2 to 9 atoms): 4 to 91 s each on 4 vCPUs (AMD EPYC, Intel Xeon)."]}